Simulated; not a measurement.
{"formula": "LaYRu2Sn2", "space_group": "Cm", "property": "plasma frequency and Fermi velocity", "method": {"name": "r²SCAN", "program": "The DFT code and BoltzTraP2 26.3.1", "known_error": "In our tests on 28 metals, its plasma frequencies missed the measured ones by 13% in the median and were mostly too high, most of all in the magnets Fe and FeSn, at 1.7 and 2.6 times the measured."}, "notes": ["BoltzTraP2 interpolated the bands from 11301 irreducible k-points. The sums over the Fermi surface are at 300 K, without spin–orbit coupling. The plasma frequency is Drude's, unscreened. All electrons are taken to have one mean free path λ, which isn't calculated. Correlations that make electrons heavier are left out."], "structure": {"cell": {"a": 11.611, "b": 4.767, "c": 5.19, "beta": 102.99}, "sites": [["La", "2a", 0, 0, 0], ["Y", "2a", 0.258, 0, 0.6468], ["Ru", "2a", 0.3271, 0, 0.1918], ["Ru", "2a", 0.9429, 0, 0.4933], ["Sn", "2a", 0.5453, 0, 0.5083], ["Sn", "2a", 0.7262, 0, 0.1433]], "relaxed_in": "r²SCAN", "starting_structure": "a guess, made by putting other elements into another crystal's structure, and relaxing or resizing it with learned potentials"}, "values": {"plasma_frequency_eV": 1.73, "rms_fermi_velocity_1e5_m_per_s": 2.93, "resistivity_times_mean_free_path_1e-16_ohm_m2": 54.4, "lowest_plasma_frequency_eV": 1.4, "highest_plasma_frequency_eV": 2.11, "resistivity_times_mean_free_path_along_best_axis_1e-16_ohm_m2": 41.8, "resistivity_times_mean_free_path_along_worst_axis_1e-16_ohm_m2": 64.5}, "ground_state": {"method": "r²SCAN", "program": "dft", "energy_above_hull_meV_per_atom": 72, "magnetic_order": "none"}, "notes_on_the_results": {"notes": ["The plasma frequency is 2.11 eV at 18° from the normal to the bc plane, 1.58 at 18° from c and 1.40 along b, with a root mean square of 1.73. On their own k-mesh, these sums have 0.31 states per eV and atom at the Fermi level.", "The resistivity times λ is 41.8 × 10⁻¹⁶ Ω m² at 9° from [101], 63.7 at 22° from c and 64.5 along b, with a harmonic mean of 54.4."]}, "run_times": {"this_property": ["r²SCAN single point with band energies, 14 runs (6 atoms, 360 k-points): from 14 s (bands at 440 k-points) to 53 s (bands at 2,260 k-points) on 16 vCPUs (AMD EPYC), summing to 6.5 min.", "BoltzTraP2, band interpolation and Boltzmann transport, 3 runs (6 atoms, 3 bands): from 3 s (152 irreducible k-points) to 7 s (1,146 irreducible k-points) on 4 vCPUs (AMD EPYC), summing to 14 s.", "BoltzTraP2, band interpolation and Boltzmann transport, 2 runs (6 atoms, 3 bands): 29 s (3,644 irreducible k-points) and 6.3 min (11,301 irreducible k-points) on 32 vCPUs.", "Together these used 5.3 vCPU-hours."]}}